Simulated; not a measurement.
{"formula": "Mg5NiZn4", "space_group": "P4/mmm", "property": "plasma frequency and Fermi velocity", "method": {"name": "r²SCAN", "program": "The DFT code and BoltzTraP2 26.3.1", "known_error": "In our tests on 28 metals, its plasma frequencies missed the measured ones by 13% in the median and were mostly too high, most of all in the magnets Fe and FeSn, at 1.7 and 2.6 times the measured."}, "notes": ["BoltzTraP2 interpolated the bands from 1995 irreducible k-points. The sums over the Fermi surface are at 300 K, without spin–orbit coupling. The plasma frequency is Drude's, unscreened. All electrons are taken to have one mean free path λ, which isn't calculated. Correlations that make electrons heavier are left out."], "structure": {"cell": {"a": 3.199, "c": 16.149}, "sites": [["Mg", "1a", 0, 0, 0], ["Mg", "2g", 0, 0, 0.2077], ["Mg", "2g", 0, 0, 0.4131], ["Ni", "1d", 0.5, 0.5, 0.5], ["Zn", "2h", 0.5, 0.5, 0.1032], ["Zn", "2h", 0.5, 0.5, 0.3143]], "relaxed_in": "r²SCAN", "starting_structure": "a guess, made by putting other elements into a known structure and scaling its cell"}, "values": {"plasma_frequency_eV": 6.85, "rms_fermi_velocity_1e5_m_per_s": 9.72, "resistivity_times_mean_free_path_1e-16_ohm_m2": 10.8, "lowest_plasma_frequency_eV": 6.04, "highest_plasma_frequency_eV": 7.22, "resistivity_times_mean_free_path_along_best_axis_1e-16_ohm_m2": 10.1, "resistivity_times_mean_free_path_along_worst_axis_1e-16_ohm_m2": 12.7}, "ground_state": {"method": "r²SCAN", "program": "dft", "energy_above_hull_meV_per_atom": 95, "magnetic_order": "none"}, "notes_on_the_results": {"notes": ["The plasma frequency is 7.22 eV in the ab plane and 6.04 along c, with a root mean square of 6.85. On their own k-mesh, these sums have 0.31 states per eV and atom at the Fermi level.", "The resistivity times λ is 10.1 × 10⁻¹⁶ Ω m² in the ab plane and 12.7 along c, with a harmonic mean of 10.8."]}, "run_times": {"this_property": ["r²SCAN single point with band energies (10 atoms, 288 k-points, bands at 57 k-points): 15 s on 4 vCPUs (AMD EPYC).", "r²SCAN single point with band energies, 8 runs (10 atoms, 288 k-points): from 9 s (bands at 144 k-points) to 39 s (bands at 1,995 k-points) on 16 vCPUs (AMD EPYC), summing to 2.4 min.", "BoltzTraP2, band interpolation and Boltzmann transport, 5 runs (10 atoms, 6 bands): from 13 s (144 irreducible k-points) to 35 s (1,995 irreducible k-points) on 4 vCPUs (Intel Xeon), summing to 96 s.", "Together these used 46 vCPU-minutes."]}}